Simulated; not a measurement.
{"formula": "SrSb2F12", "space_group": "C2", "property": "Bader charges", "method": {"name": "r²SCAN+rVV10, with Bader's analysis of the density", "program": "our DFT code", "known_error": "In our tests on over 100 crystals, our DFT code's and VASP's mean charges of an element differed by 0.01 e in the median, and by about 0.3 e at most, in perchlorates, where our DFT code's match a calculation with all the electrons."}, "notes": ["Sites are numbered by element in the order of the structure's list, and are given only where an element's atoms differ by 0.05 e or more.", "A Bader charge is not an oxidation state: in a salt it's usually smaller, and in an alloy it also counts how the atoms share the space.", "Our own script averages the atoms' charges, and gives any maximum of the density on a bond between two like atoms of a non-metal or metalloid to those atoms.", "The values leave out spin–orbit coupling.", "The remaining notes are on the crystal's structure and ground state.", "The gap of a halide in r²SCAN+rVV10 is typically 25 to 35% too narrow, by our tests."], "caution": "The crystal's structure or ground state is in some doubt; see the notes after the results.", "structure": {"cell": {"a": 5.233, "b": 8.953, "c": 9.704, "beta": 100.85}, "sites": [["Sr", "2a", 0, 0, 0], ["Sb", "4c", 0.0968, 0.6645, 0.2809], ["F", "4c", 0.0723, 0.5156, 0.8521], ["F", "4c", 0.1104, 0.8017, 0.8509], ["F", "4c", 0.1663, 0.1791, 0.8513], ["F", "4c", 0.1815, 0.6529, 0.6251], ["F", "4c", 0.2004, 0.0131, 0.625], ["F", "4c", 0.2334, 0.325, 0.6215]], "relaxed_in": "r²SCAN+rVV10", "starting_structure": "a guess, made by putting other elements into another crystal's structure, and relaxing or resizing it with learned potentials"}, "values": {"mean_charges_e": {"Sr": 1.77, "Sb": 3.39, "F": -0.71}, "charges_of_unlike_sites_e": {"F1": -0.75, "F2": -0.75, "F3": -0.75, "F4": -0.68, "F5": -0.67, "F6": -0.67}, "mean_basin_volumes_Å3": {"Sr": 17.5, "Sb": 8.3, "F": 15.7}}, "ground_state": {"method": "r²SCAN+rVV10", "program": "our DFT code", "energy_above_hull_meV_per_atom": 33, "magnetic_order": "none"}, "notes_on_the_results": {"notes": ["The remaining notes are on the crystal's structure and ground state.", "The crystal's relaxation began in space group P1 with 15 atoms in the primitive cell, and ended within 0.03 Å of the higher symmetry of space group C2.", "The crystal lies 33 meV per atom above another structure of this formula, one built by analogy with a form of AgSb₂F₁₂, in space group P-1."]}, "run_times": {"this_property": ["Our DFT code, r²SCAN+rVV10 single point with Bader charges (15 atoms, 196 k-points): 21 s on 16 vCPUs (AMD EPYC)."]}}